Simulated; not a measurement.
{"formula": "TlTh2(PO4)3", "space_group": "C2/c", "property": "orbital make-up of the electronic states", "method": {"name": "r²SCAN, with Löwdin's projections of the states", "program": "our DFT code", "known_error": "In our tests on 61 crystals, our DFT code and VASP agreed within 0.05 eV on a centre and 1 point on a share nine times in ten, but another choice of orbitals often changes a share by 10 to 60% of itself, and typically moves a centre by 0.1 eV, or by 0.3 for an early metal's d and 0.7 for a metal's p."}, "notes": ["Our DFT code projects the states on free atoms' orbitals, made orthogonal by Löwdin's method, and our own script averages over energy, so counts and shares are approximate.", "A shell's centre is the mean energy of the middle 80% of its filled states, over all its element's atoms, and its marks are the means around their 10% and 90% points. Its count includes its share of the bonds, so a formally empty shell has one too.", "What a shell has below the lowest energy that is counted, as in the 2s bands of N, O and F, is left out, so its count can be short.", "Energies are from the valence-band top, and states are counted down to −12 eV, or −17 for Tl 6s. A shell may have gaps between its marks, so its centre is a mean and needn't be a level. Weight in a distant band can pull a mark far out, and the centre too.", "The shares of the highest filled and the lowest empty state are means over any states that are degenerate with them. Those within 0.3 eV can differ, since a flatter band nearby can outweigh that state.", "In reality the 5f states of Th are much changed by spin–orbit coupling and by correlation, which are left out, so their figures are only a rough guide.", "The rest of the states lies in shells that aren't named, such as most elements' outer s, or in no orbital, as between the atoms. Most metals' empty p shells aren't projected on, so their neighbours' counts and shares take in part of that weight.", "The d shell of Th is wide enough to take in part of the neighbours' states, so its weight in the filled states can be too high.", "The f shell of Th is empty in the free atom, so its count is mixed in from other states, and its weight in the filled states depends much on the projection.", "r²SCAN puts the empty f levels of Th too low, so their share of the lowest empty states can be too high.", "These states are calculated without spin–orbit coupling, which would split Th 5f, Th 6d and Tl 6p.", "The remaining notes are on the crystal's structure and ground state.", "The gap in r²SCAN is typically 20 to 30% too narrow, by our tests.", "With spin–orbit coupling a gap in r²SCAN is usually too narrow, so it needn't be nearer the real one than the gap without."], "values": {"filled_shells": {"Tl 6s": {"electrons_per_atom": 1.9, "centre_eV": -1.73, "lower_mark_eV": -4.4, "upper_mark_eV": -0.1}, "Tl 6p": {"electrons_per_atom": 0.4, "centre_eV": -3.0, "lower_mark_eV": -5.7, "upper_mark_eV": -1.2}, "Th 6d": {"electrons_per_atom": 1.3, "centre_eV": -3.99, "lower_mark_eV": -6.7, "upper_mark_eV": -1.4}, "Th 5f": {"electrons_per_atom": 0.5, "centre_eV": -2.66, "lower_mark_eV": -5.7, "upper_mark_eV": -0.8}, "P 3p": {"electrons_per_atom": 1.0, "centre_eV": -5.15, "lower_mark_eV": -5.8, "upper_mark_eV": -3.2}, "O 2p": {"electrons_per_atom": 4.9, "centre_eV": -2.81, "lower_mark_eV": -5.9, "upper_mark_eV": -0.7}}, "shares_within_0.3_eV_of_the_valence_band_top_percent": {"O 2p": 62, "Tl 6s": 32, "Th 5f": 1, "Th 6d": 1, "the rest": 3}, "shares_within_0.3_eV_of_the_conduction_band_bottom_percent": {"Th 5f": 90, "Tl 6p": 3, "Th 6d": 3, "O 2p": 2, "P 3p": 1, "the rest": 2}, "shares_of_the_highest_filled_state_percent": {"O 2p": 71, "Tl 6s": 25, "Th 6d": 1, "Th 5f": 1, "the rest": 2}, "shares_of_the_lowest_empty_state_percent": {"Th 5f": 88, "Tl 6p": 5, "Th 6d": 2, "O 2p": 1, "P 3p": 1, "the rest": 3}}, "structure": {"cell": {"a": 17.81, "b": 6.909, "c": 8.179, "beta": 102.3}, "sites": [["Tl", "4e", 0, 0.0908, 0.25], ["Th", "8f", 0.1543, 0.4071, 0.0333], ["P", "4e", 0, 0.5924, 0.25], ["P", "8f", 0.1914, 0.0898, 0.6831], ["O", "8f", 0.0264, 0.2875, 0.9096], ["O", "8f", 0.0716, 0.467, 0.2442], ["O", "8f", 0.1444, 0.0957, 0.1524], ["O", "8f", 0.1548, 0.2551, 0.5714], ["O", "8f", 0.2034, 0.1512, 0.8706], ["O", "8f", 0.2241, 0.4498, 0.3299]], "relaxed_in": "r²SCAN", "starting_structure": "a guess, made by putting other elements into another crystal's structure, and relaxing or resizing it with learned potentials"}, "ground_state": {"method": "r²SCAN", "program": "our DFT code", "energy_above_hull_meV_per_atom": 0, "magnetic_order": "none"}, "run_times": {"this_property": ["Our DFT code, r²SCAN single point with density of states (36 atoms, 4×4×4 k-mesh, 567-point k-mesh for the density of states): 3.3 min on 16 vCPUs (Intel Xeon)."]}}